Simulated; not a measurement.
{"series": "Pairs of B on a site of C with a defect on a site of C in 4H-SiC, at the charge +2", "what_changes": "the partner", "about": "These values are gathered from the members' own records, and the series may have further members that aren't given here. A pair of members is compared in the methods that have both. The methods disagree on it if two put it in opposite orders, each by more than any stated margin, and it's otherwise too close to tell if one is within that margin. Signs are counted likewise. A percentage is null where the mean size is within the margin. Agreement between methods doesn't show that they're right.", "quantities": [{"quantity": "the relaxation volume with the Fermi level tied to the conduction band's edge, in Å³", "methods_and_checks": ["Plane-wave PAW DFT, from supercells' stresses, with each method on its own lattice. Against measurements, and as a share of their mean size, HSE06 missed the volumes of 12 dopants in Si, Ge, GaAs and diamond by 20% on average, the pressure shifts of 16 levels in Si, Ge, GaAs and InP by 19%, and the traceless dipoles of 6 defects in Si and diamond by 26%, with every clear sign right. Most of those levels' shifts are largely the band's own. No other host was checked, and so no oxide or nitride."], "members": [{"member": "Cl on a site of C", "HSE06": 15.7, "DD-r²SCAN": 15.9, "r²SCAN": 16.1}, {"member": "F on a site of C", "HSE06": 9.9, "DD-r²SCAN": 10.1, "r²SCAN": 10.2}], "agreement": {"margin": 0.7, "all methods": {"on_each_member's_sign": {"agree": 2, "disagree": 0}, "on_each_pair's_order": {"agree": 1, "disagree": 0}}, "DD-r²SCAN against HSE06": {"on_each_member's_sign": {"agree": 2, "disagree": 0}, "on_each_pair's_order": {"agree": 1, "disagree": 0}, "mean_difference": 0.2, "mean_absolute_difference_as_percent_of_the_mean_size": 1.6, "mean_absolute_difference_in_changes_between_members_as_percent_of_their_mean_size": 0.0}, "r²SCAN against HSE06": {"on_each_member's_sign": {"agree": 2, "disagree": 0}, "on_each_pair's_order": {"agree": 1, "disagree": 0}, "mean_difference": 0.35, "mean_absolute_difference_as_percent_of_the_mean_size": 2.7, "mean_absolute_difference_in_changes_between_members_as_percent_of_their_mean_size": 1.7}}}]}